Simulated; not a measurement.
{"step": "Al(C2H5)Cl2* → Al(C2H5)Cl* + Cl*", "face": "D0₂₃-ZrAl₃(110)", "method": "r²SCAN+rVV10 single points in two plane-wave PAW programs, our DFT code and VASP 6.6.1 (at 600 eV, mostly on its GW or hard potentials, with real-space projectors and from a rough start in RPBE), on a saddle and the minima on its two sides, as rev-vdW-DF2 made them from a learned potential's path. They share the slab of 84 atoms, the k-mesh and the smearing. Both values are without spin, so that they can be compared. rev-vdW-DF2 found no moment at the saddle, though r²SCAN may have a lower, magnetic state. The minima needn't be the lowest states of the reactants and products, and a star marks what is adsorbed. This tests the programs, and says nothing of the functional's own error.", "bonded": {"before": "Al to 4 Al and 1 Zr; Cl to 1 Al (×2)", "top": "Al to 4 Al and 1 Zr; Cl to 1 Al (×2)", "after": "Al to 4 Al and 1 Zr; Cl to 1 Al; Cl to 2 Al"}, "top_above_the_minimum_before_it_eV": {"our DFT code": 0.155, "VASP": 0.156, "difference": "0.001 eV, 0.6% of their mean size"}, "top_above_the_minimum_after_it_eV": {"our DFT code": 0.139, "VASP": 0.141, "difference": "0.002 eV, 1.4% of their mean size"}, "run_times": ["r²SCAN+rVV10 single point on a slab in our DFT code, with a search for lower electronic states, 3 runs (94 atoms): 135 to 169 s each on 16 vCPUs (AMD EPYC, Intel Xeon)."]}